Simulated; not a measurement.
{"formula": "Fr2ThF6", "space_group": "Immm", "property": "relaxed structure and formation energy", "method": {"name": "r²SCAN", "program": "our DFT code", "known_error": "On oxides and halides in our tests, it missed measured formation enthalpies by 0.07 eV per atom and volumes by 1% on average."}, "notes": ["A learned potential took the relaxation's first steps, and DFT finished it. No distortion of lower symmetry was looked for, except any that an order of spins or orbitals brings, so the crystal may be unstable against one.", "The values with spin–orbit coupling rest on a further run, with no atom moved. All the others leave it out. In our tests on ThN and ThTe, the coupling raised the formation energy by 0.01 eV per atom in our DFT code, but by 0.06 and 0.03 in VASP.", "The hull is built from a list of measured and predicted phases of these elements, in the same method. Most of those were relaxed by a learned potential and then loosely by DFT, which in a few left the potential's cell as it was.", "A label such as F1 counts that element's sites, in the structure's order.", "The formation energy is relative to bcc Fr (a calculated form, as the solid has never been made), fcc Th and F₂ molecules.", "Nearly all the compounds of Fr from which the hull is built are copies of like elements' compounds, so a missing competing phase is likelier than usual.", "The gap of a halide in r²SCAN is typically 25 to 35% too narrow, by our tests.", "With spin–orbit coupling a gap in r²SCAN is usually too narrow, so it needn't be nearer the real one than the gap without."], "values": {"formation_energy_eV_per_atom": -3.801, "energy_above_hull_meV_per_atom": 15, "band_gap_eV": 6.73, "gap_is_direct": false, "least_direct_gap_eV": 6.9, "density_g_per_cm3": 6.42, "volume_Å3_per_atom": 22.76, "magnetic_order": "none", "formation_energy_with_spin_orbit_eV_per_atom": -3.802, "band_gap_with_spin_orbit_eV": 6.53, "least_direct_gap_with_spin_orbit_eV": 6.79, "dimensions_of_bonding": 3, "is_polar": false, "nearest_neighbours_Å": {"Th–F": 2.27, "Fr–F": 3.05}, "neighbours": {"Fr": "8 F (4 at 3.05, 2 at 3.12 and 2 at 3.23 Å)", "Th": "8 F (4 at 2.27 and 4 at 2.45 Å) [ThF₈ cube]", "F1": "2 Th at 2.45 Å (119° apart) and 2 Fr at 3.23 Å", "F2": "1 Th at 2.27 Å and 3 Fr (2 at 3.05 and 1 at 3.12 Å)"}, "lowest_mixture_of_other_formulas": [{"formula": "Fr3ThF7", "space_group": "Cm", "share_of_atoms": 0.611, "formation_energy_eV_per_atom": -3.62, "structure_is_by_analogy": true}, {"formula": "FrThF5", "space_group": "C2/c", "share_of_atoms": 0.389, "formation_energy_eV_per_atom": -4.047, "structure_is_by_analogy": true}], "energy_above_that_mixture_meV_per_atom": -15}, "structure": {"cell": {"a": 4.225, "b": 7.08, "c": 13.698}, "sites": [["Fr", "4i", 0, 0, 0.3336], ["Th", "2a", 0, 0, 0], ["F", "4h", 0, 0.3241, 0.5], ["F", "8l", 0, 0.198, 0.1302]], "relaxed_in": "r²SCAN", "before_relaxation": {"source": "a guess, made by putting other elements into another crystal's structure, with its cell estimated from like compounds, by learned potentials and a fit to DFT's volumes", "space_group": "Immm", "cell": {"a": 4.29, "b": 7, "c": 13.743}, "sites": [["Fr", "4i", 0, 0, 0.3343], ["Th", "2a", 0, 0, 0], ["F", "4h", 0, 0.3177, 0.5], ["F", "8l", 0, 0.2017, 0.1326]]}}, "notes_on_the_results": {"notes": ["Through its 8 F, Th shares edges with 2 Th. That count leaves out Fr.", "The crystal lies 15 meV per atom above another structure of this formula, one built by analogy with a form of Rb₂ThF₆, in space group P-62m. That structure has a formation energy of −3.816 eV per atom and 20.3 Å³ per atom, and is listed with 9 atoms in its primitive cell. On its own mesh of k-points, that structure's gap is 6.8 eV in r²SCAN.", "The relaxed crystal is itself among the listed phases, one built by analogy with a form of Cs₂ThF₆.", "Francium and thorium have no stable isotopes, so this crystal is radioactive.", "No moments survive from a start with parallel spins.", "The band gap is indirect, from the zone-boundary point k = (0.5, 0, 0.5) to Γ. The least direct gap lies at Γ. Here k is in the reciprocal axes of the conventional cell."]}, "run_times": {"relaxation_and_ground_state": ["The learned potential PET-MAD, first guess at the structure, which DFT may not use (9 atoms): 13 s on 4 vCPUs (Intel Xeon).", "Our DFT code, r²SCAN single point, 3 runs (9 atoms): from 10 s (45 k-points) to 48 s (48 k-points, spin-polarised) on 4 vCPUs (Intel Xeon), summing to 81 s.", "Our DFT code, r²SCAN relaxation (9 atoms, 48 k-points, 8 steps): 62 s on 4 vCPUs (Intel Xeon).", "Our DFT code, r²SCAN single point with band energies, 2 runs (9 atoms, 48 k-points): 12 s (bands at 20 k-points) and 21 s (bands at 63 k-points) on 4 vCPUs (Intel Xeon).", "Our DFT code, r²SCAN+SOC single point with band energies, 2 runs (9 atoms, 45 k-points): 16 s (bands at 10 k-points) and 2.8 min (with a search for the band edges over many further k-points) on 16 vCPUs (Intel Xeon).", "Together these used 62 vCPU-minutes."]}}